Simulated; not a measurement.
{"property": "nucleation of a metal on a surface: a small cluster, flat against heaped", "metal": "Rh", "atoms": 4, "substrate": "α-cristobalite SiO₂(101) with 4.9 F per nm²", "series": ["Rh clusters on α-cristobalite SiO₂(101) with 4.9 F per nm², by the number of atoms", "Clusters of 4 atoms on α-cristobalite SiO₂(101) with 4.9 F per nm², by the metal", "Clusters of 4 Rh atoms, by the substrate"], "slab": "The slab was cut from the bulk crystal, with two sheets of tetrahedra. Its lowest layers are held at the bulk's places, and their cut bonds are capped with H. Its top was annealed with the learned potential PET-MAD-S 1.6, and r²SCAN+rVV10 then chose among several forms. Its cell has 104 atoms.", "method": "Plane-wave PAW DFT, with a dipole correction, a 2×2 k-mesh and 0.03 eV of Gaussian smearing, from which the energies are extrapolated to none. r²SCAN+rVV10 (cutoff 570 eV) chose the structures. PBEsol (510 eV) and rev-vdW-DF2 (510 eV) relaxed those again wherever they give a value, with no wider search. All are on r²SCAN+rVV10's lattice. HSE06+D3(BJ) (510 eV) gives single points on r²SCAN+rVV10's structures. In the DFT code each final energy had a search for lower electronic states with collinear spins, which doesn't try every magnetic order. There is no spin–orbit, zero-point or thermal term, and no vibrations were calculated. The free atom is in each method's lowest state, which needn't be the real atom's.", "search": "The learned potentials PET-MAD-S v1.6.0 and PET-OMat-S v1.0.0 (with D3) and a third one relaxed 466 random, grown and altered starts, and any that split or came within 4.3 Å of its periodic image was dropped. r²SCAN+rVV10 at 450 eV on a 1×1 k-mesh shifted off Γ began to relax 16 of their low structures, and went on with 6, of which 4 had the full settings. A potential also chose some of the relaxations' steps, but every structure here ends on DFT's own forces (at most 0.06 eV/Å, or 0.08 in the other relaxed methods).", "definitions": "A cluster is heaped if an atom sits on top of others, or stands over 1.2 Å above one and clearly further from the slab, so an upright one counts. Any other is called flat, and can be tilted, puckered or even three-dimensional. Either may be a saddle. One under which a bond of the slab has parted counts apart, as reacted. Reactions, alloying and defects weren't searched for. But for their difference, the energies are of the lower of flat and heaped, and a positive binding is a gain.", "known_errors": "This method missed our own marks against measurements. In r²SCAN+rVV10, dimers' binding on metals had a median error of 47% (0.09 eV; always guessing the measured median gives 34%), too strong in 6 of 14, with the right sign in 10 of 11 changes over 0.1 eV. Lone atoms' binding, nearly all on metals, had a median error of 26% (0.53 eV; always guessing the measured median gives 15%), too strong in 21 of 26, with the right sign in 48 of 62 changes over 0.1 eV. Whether the flat cluster of six is the lower gave the observed wetting in 50 of 59 pairs, and wrongly said 'wets' in 9 and 'does not wet' in 0, while guessing that metals alone are wetted gets 50. No nitride, silica or passivated face was among these. A search of twice the effort from another seed, on 25 random pairs of this sort, ended over 0.1 eV lower for 8 of 129 structures and as much higher for 1 (by at most 1.2 eV, or 11% of that one's binding against free atoms). It found 6 forms that the first hadn't, and missed 3. With a denser mesh (and a metal one layer thicker) or a wider sheet, the binding per atom of 12 clusters of four against free atoms moved by at most 0.09 eV (2%). Heaped less flat moved by at most 0.11 eV (10% of its mean size), but for one case whose new search missed the lowest heap, by 2.0 eV.", "doubts": ["Some of these results are doubtful; see the notes after them."], "note": "Its flat form's atoms differ in height by 1.5 Å, so that form isn't a level layer.", "energies_eV": {"heaped less flat, for the whole cluster (positive if flat is lower)": {"r²SCAN+rVV10": -0.47, "HSE06+D3(BJ)": -0.17}, "binding per atom, against lone adatoms": {"r²SCAN+rVV10": 1.78, "PBEsol": 1.99, "rev-vdW-DF2": 2.04, "HSE06+D3(BJ)": 1.53}, "binding of the last atom, against a lone adatom": {"r²SCAN+rVV10": 3.15, "PBEsol": 3.61, "rev-vdW-DF2": 3.58}, "energy per atom over the bulk metal": {"r²SCAN+rVV10": 3.13, "PBEsol": 3.25, "rev-vdW-DF2": 3.08}, "binding per atom, against free atoms": {"r²SCAN+rVV10": 2.65, "PBEsol": 3.43, "rev-vdW-DF2": 3.03, "HSE06+D3(BJ)": 2.06}, "binding against two clusters, of 2 and 2 atoms": {"r²SCAN+rVV10": 4.53, "PBEsol": 5.54, "rev-vdW-DF2": 4.6, "HSE06+D3(BJ)": 3.6}}, "agreement_on_the_sign": {"heaped less flat, for the whole cluster (positive if flat is lower)": "all 2 methods agree", "binding per atom, against lone adatoms": "all 4 methods agree"}, "changes_of_form": ["In PBEsol the flat cluster became heaped.", "In rev-vdW-DF2 the flat cluster became heaped."], "reacted_over_the_lowest_intact_in_r²SCAN+rVV10_eV": -0.47, "structures_in_r²SCAN+rVV10": {"surface_cell_ang": [[12.86, 0.0], [-2.05, 12.69]], "flat": {"shape": "three-dimensional", "raised_atoms": 0, "distances_between_neighbours_ang": [2.43, 2.44, 2.46, 2.46, 2.7], "each_atom's_nearest_in_the_slab_ang": ["Si 2.44, O 2.49", "Si 2.45, O 2.59", "F 2.28", "O 2.37"], "heights_over_the_clean_slab's_highest_atom_but_H_ang": [-0.11, 0.12, 1.38, 0.73], "largest_move_of_a_slab_atom_but_H_ang": 1.44, "bader_charge_e": 0.41, "atoms'_Hirshfeld_moments_muB": [1.2, 1.3, 1.7, 1.6], "moment_of_the_cell_muB": 6.0, "highest_filled_and_lowest_empty_level_on_the_mesh_from_the_vacuum_eV": [-4.49, -4.04], "binding_within_the_cluster_lifted_off_and_frozen_eV": 8.89, "binding_of_that_frozen_cluster_to_the_slab_eV": 1.26, "distance_to_its_periodic_image_ang": 9.6, "atoms_from_its_middle_ang": ["Rh -0.17 1.29 -0.64", "Rh 0.39 -1.34 -0.41", "Rh 1.54 0.43 0.85", "Rh -1.76 -0.39 0.20"], "nearest_slab_atoms_ang": ["F 2.58 0.52 -1.18", "O -2.72 -0.44 -1.97", "Si 1.23 0.08 -2.22", "O -1.61 1.88 -2.58", "O 0.88 -3.40 -1.89", "O 2.14 -1.23 -2.76", "F -4.23 -1.85 -0.53", "O -0.23 -0.36 -3.14", "Si -1.68 0.29 -3.03", "O 1.66 1.27 -3.32", "F -2.49 3.62 -0.92", "F 1.08 4.36 -0.56", "Si 1.92 -2.78 -3.01", "Si -4.07 -1.34 -2.02"]}, "heaped": {"shape": "three-dimensional", "raised_atoms": 1, "distances_between_neighbours_ang": [2.4, 2.4, 2.42, 2.43, 2.43, 2.48], "each_atom's_nearest_in_the_slab_ang": ["O 2.35", "F 2.40, O 2.45, F 2.57", "F 2.13, Si 2.36", "F 3.90"], "heights_over_the_clean_slab's_highest_atom_but_H_ang": [0.62, -0.07, 0.73, 2.26], "largest_move_of_a_slab_atom_but_H_ang": 1.28, "bader_charge_e": 0.31, "atoms'_Hirshfeld_moments_muB": [0.0, 0.0, -0.1, 0.2], "moment_of_the_cell_muB": 0.0, "highest_filled_and_lowest_empty_level_on_the_mesh_from_the_vacuum_eV": [-4.71, -3.95], "binding_within_the_cluster_lifted_off_and_frozen_eV": 9.16, "binding_of_that_frozen_cluster_to_the_slab_eV": 1.46, "distance_to_its_periodic_image_ang": 10.4, "atoms_from_its_middle_ang": ["Rh -0.74 -1.28 -0.27", "Rh 1.13 0.11 -0.95", "Rh -0.89 1.20 -0.15", "Rh 0.49 -0.03 1.37"], "nearest_slab_atoms_ang": ["F -1.69 2.52 -1.62", "O -1.20 -2.43 -2.26", "Si -0.94 1.16 -2.51", "F 2.87 -1.50 -1.36", "O 0.02 -0.15 -3.12", "F 2.74 2.12 -0.97", "Si -0.17 -1.72 -3.33", "Si 2.79 -2.09 -2.84", "F -2.60 -4.04 -0.89"]}, "reacted": {"shape": "three-dimensional", "distances_between_neighbours_ang": [2.39, 2.4, 2.41, 2.45, 2.49, 2.52], "each_atom's_nearest_in_the_slab_ang": ["F 2.44, Si 2.51, O 2.77", "Si 2.43", "F 1.88", "Si 2.39, F 2.47"], "heights_over_the_clean_slab's_highest_atom_but_H_ang": [-0.19, 0.35, 2.03, 0.32], "slab_bonds_parted": {"F–Si": 1}, "largest_move_of_a_slab_atom_but_H_ang": 4.41, "bader_charge_e": 0.54, "atoms'_Hirshfeld_moments_muB": [-0.2, -0.3, 0.2, 0.3], "moment_of_the_cell_muB": 0.0, "highest_filled_and_lowest_empty_level_on_the_mesh_from_the_vacuum_eV": [-5.88, -5.09], "distance_to_its_periodic_image_ang": 10.5, "atoms_from_its_middle_ang": ["Rh -0.50 1.18 -0.82", "Rh -0.89 -1.18 -0.28", "Rh -0.08 0.33 1.40", "Rh 1.46 -0.33 -0.31"], "nearest_slab_atoms_ang": ["F -0.79 0.78 3.08", "Si 0.27 -0.66 -2.35", "F 0.14 3.53 -0.71", "F 3.76 0.50 -0.66", "O -2.52 1.15 -2.70", "O -1.20 -1.13 -3.08", "O 1.21 -1.99 -2.76", "O 0.82 0.40 -3.54", "O 0.52 3.02 -3.20", "O -3.65 -1.17 -2.02", "F -3.32 2.94 -1.06", "Si -2.64 -0.44 -3.08"]}}, "states_in_HSE06+D3(BJ)": {"flat": {"moment_of_the_cell_muB": 6.0, "highest_filled_and_lowest_empty_level_on_the_mesh_from_the_vacuum_eV": [-5.2, -3.4]}, "heaped": {"moment_of_the_cell_muB": 0.0, "highest_filled_and_lowest_empty_level_on_the_mesh_from_the_vacuum_eV": [-5.32, -3.37]}, "clean slab": {"band_edges_from_the_vacuum_on_a_2x2_mesh_through_Gamma_eV": [-10.29, -2.06]}, "D3's_part_of_heaped_less_flat_which_can_jump_with_coordination_eV": 0.12}, "lone_adatom": {"binding_against_the_free_atom_eV": {"r²SCAN+rVV10": 0.87, "PBEsol": 1.44, "rev-vdW-DF2": 0.99, "HSE06+D3(BJ)": 0.54}, "in_r²SCAN+rVV10": {"each_atom's_nearest_in_the_slab_ang": ["O 2.09, F 2.27"], "heights_over_the_clean_slab's_highest_atom_but_H_ang": [-0.81], "largest_move_of_a_slab_atom_but_H_ang": 0.54, "bader_charge_e": 0.11, "atoms'_Hirshfeld_moments_muB": [1.0], "moment_of_the_cell_muB": 1.0, "highest_filled_and_lowest_empty_level_on_the_mesh_from_the_vacuum_eV": [-5.4, -3.94]}}, "free_atom's_unpaired_electrons": {"r²SCAN+rVV10": 3.0, "PBEsol": 3.0, "rev-vdW-DF2": 3.0, "HSE06+D3(BJ)": 3.0}, "bulk_metal_cohesive_energy_eV": {"r²SCAN+rVV10": 5.79, "PBEsol": 6.67, "rev-vdW-DF2": 6.11}, "clean_slab_in_r²SCAN+rVV10": {"band_edges_from_the_vacuum_on_a_2x2_mesh_through_Gamma_eV": [-9.39, -2.32]}, "other_runs": "Those of the lone adatom, the clean slab and the other references are in this pair's record of two atoms, and each smaller cluster's in its own.", "notes_on_the_results": {"doubts": ["The lone adatom lies 0.8 Å below the slab's highest atom but H, and so in the surface or a hollow of it.", "With 2, 3 and 4 Rh a reacted structure lies lower in r²SCAN+rVV10, so the intact ones that the energies use are only metastable."]}, "run_times": ["relaxations with a learned potential, and not DFT, 4 runs (108 atoms): 3 to 16 s each on one shared H100.", "search for a cluster's structures on the learned potential PET-MAD-S v1.6.0 (108 atoms): 897 s on 8 vCPUs (AMD EPYC).", "search for a cluster's structures on the learned potential PET-OMat-S v1.0.0 (108 atoms): 954 s on 8 vCPUs (AMD EPYC).", "r²SCAN+rVV10 points of a first look at a cluster, in the DFT code, 6 runs (108 atoms): 150 to 1,244 s each on 8 vCPUs (AMD EPYC, Intel Xeon).", "r²SCAN+rVV10 points of a first look at a cluster (first steps chosen on PET-MAD-S v1.6.0, corrected to them), in the DFT code, 6 runs (108 atoms): 245 to 647 s each on 8 vCPUs (AMD EPYC, Intel Xeon).", "r²SCAN+rVV10 points of a first look at a cluster (first steps chosen on PET-OMat-S v1.0.0, corrected to them), in the DFT code, 4 runs (108 atoms): 262 to 411 s each on 8 vCPUs (AMD EPYC, Intel Xeon).", "r²SCAN+rVV10 points that relax a cluster (first steps chosen on PET-MAD-S v1.6.0, corrected to them), in the DFT code, 3 runs (108 atoms): 130 to 516 s each on 8 vCPUs (AMD EPYC, Intel Xeon).", "r²SCAN+rVV10 points that relax a cluster, in the DFT code (108 atoms): 371 s on 8 vCPUs (Intel Xeon).", "r²SCAN+rVV10 points that relax a cluster (first steps chosen on PET-OMat-S v1.0.0, corrected to them), in the DFT code, 2 runs (108 atoms): 329 to 884 s each on 8 vCPUs (Intel Xeon).", "r²SCAN+rVV10 points that relax a cluster, with the search for lower states (first steps chosen on PET-MAD-S v1.6.0, corrected to them), in the DFT code, 2 runs (108 atoms): 533 to 1,193 s each on 16 vCPUs (AMD EPYC).", "r²SCAN+rVV10 points that relax a cluster, with the search for lower states, in the DFT code (108 atoms): 862 s on 16 vCPUs (AMD EPYC).", "r²SCAN+rVV10 points that relax a cluster, with the search for lower states (first steps chosen on PET-OMat-S v1.0.0, corrected to them), in the DFT code (108 atoms): 956 s on 16 vCPUs (AMD EPYC).", "PBEsol points that relax a cluster, with the search for lower states (first steps chosen on PET-MAD-S v1.6.0, corrected to them), in the DFT code (108 atoms): 630 s on 16 vCPUs (AMD EPYC).", "rev-vdW-DF2 points that relax a cluster, with the search for lower states (first steps chosen on PET-MAD-S v1.6.0, corrected to them), in the DFT code (108 atoms): 1,150 s on 16 vCPUs (AMD EPYC).", "HSE06+D3(BJ) single point of a cluster on its slab, with the search for lower states, in the DFT code, 2 runs (108 atoms): 155 to 160 s each on one H200.", "r²SCAN+rVV10 single points of a cluster lifted off its slab, with the search for lower states, in the DFT code, 2 runs (4 atoms): 314 to 1,216 s each on 8 vCPUs (AMD EPYC, Intel Xeon).", "PBEsol points that relax a cluster, with the search for lower states, in the DFT code (108 atoms): 284 s on 16 vCPUs (AMD EPYC).", "rev-vdW-DF2 points that relax a cluster, with the search for lower states, in the DFT code (108 atoms): 546 s on 16 vCPUs (AMD EPYC)."]}